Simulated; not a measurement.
{"formula": "RhNb3S6", "space_group": "P6_322", "property": "Bader charges", "method": {"name": "r²SCAN, with Bader's analysis of the density", "program": "our DFT code", "known_error": "In our tests on over 100 crystals, our DFT code's and VASP's mean charges of an element differed by 0.01 e in the median, and by about 0.3 e at most, in perchlorates, where our DFT code's match a calculation with all the electrons."}, "notes": ["Sites are numbered by element in the order of the structure's list, and are given only where an element's atoms differ by 0.05 e or more.", "A Bader charge is not an oxidation state: in a salt it's usually smaller, and in an alloy it also counts how the atoms share the space.", "Our own script averages the atoms' charges, and gives any maximum of the density on a bond between two like atoms of a non-metal or metalloid to those atoms.", "Electrons between the atoms, as in an electride, count as an atom's unless the density has a maximum there."], "structure": {"cell": {"a": 5.79, "c": 12.027}, "sites": [["Rh", "2c", "1/3", "2/3", 0.25], ["Nb", "2a", 0, 0, 0], ["Nb", "4f", "1/3", "2/3", 0.5041], ["S", "12i", -0.0008, 0.3318, 0.6302]], "relaxed_in": "r²SCAN", "starting_structure": "a guess, made by putting other elements into another crystal's structure, and relaxing or resizing it with learned potentials"}, "values": {"mean_charges_e": {"Rh": 0.52, "Nb": 1.57, "S": -0.87}, "charges_of_unlike_sites_e": {"Nb1": 1.53, "Nb2": 1.59}, "mean_basin_volumes_Å3": {"Rh": 14.2, "Nb": 13.1, "S": 20.2}}, "ground_state": {"method": "r²SCAN", "program": "our DFT code", "energy_above_hull_meV_per_atom": 0, "magnetic_order": "none"}, "run_times": {"this_property": ["Our DFT code, r²SCAN single point with Bader charges (20 atoms, 324 k-points): 22 s on 16 vCPUs (AMD EPYC)."]}}